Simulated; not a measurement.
{"material": "P6₃/mmc Ru(10-10) on Fm-3m LaP(100)", "family": "metals on semiconductors and insulators", "design": {"substrate": "LaP", "film": "Ru", "fit": 1}, "method": "One abrupt interface between two stoichiometric slabs in vacuum, at 0 K, with the film strained to the substrate. Indices are on the axes of each space group's standard setting. Each crystal was relaxed beforehand in r²SCAN+rVV10 in VASP. The learned potential PET-MAD ranked its faces and endings, and with D3 chose the arrangement, and but for magnetic metals and some other magnets set the film's thinning and inner displacements and each slab's far face, which DFT holds as they are. r²SCAN+rVV10 in our DFT code (PAW, 480 eV, dipole correction) relaxed up to 6 Å on each side of the interface, and the same atoms of each slab alone, for up to three pairs of endings. The values are those of the pair with the highest work of separation less the cost of its two cuts, which is the potential's less what the bare slabs gain in DFT. Band edges are those of the unstrained bulk crystals in HSE06, plus any spin–orbit shift from r²SCAN in VASP, lined up by the atoms' potentials in each slab's middle, and followed to the interface along any field there.", "check_against_measurements": {"summary": "The barriers were compared with published measurements on 249 pairs, whatever face was measured and with a pair's two barriers related by its measured gap, and were 0.45 eV off for electrons and 0.53 for holes (root mean square), with the largest misses on wide gaps. Their differences between two substrates under one metal beat predicting none, though for electrons only narrowly without the gaps of over 5 eV, but those between two metals on one substrate didn't: they were 0.44 eV off against 0.38, though 70% of those measured at 0.2 eV or more had the right sign. The works were compared with those of 62 pairs, mostly from liquid drops on ceramics or glass and then raised by 28% (the median by which the solid metals' calculated surface energies exceed their liquids' measured surface tensions), and were 0.76 J/m² too high on average, most of all on nitrides, SiC and diamond, and their differences were worse than predicting none (1.04 against 0.54 J/m²). The dipole is unchecked. Where two metals' barriers were calculated to differ by 0.65 eV or more, the measured difference was typically a third of that, so a ranking of metals is the calculation's, and may not hold in real contacts. The 25 electron barriers that were calculated at 0.6 eV or less, with 1.5 eV or more for holes, were 0.5 eV too low on average. About a fifth of the library was added after this comparison: most of its magnets, ordered alloys and semimetals, every crystal of over 24 atoms, and those with Pr, Nd or a noble gas. Eleven electron barriers with those metals, seven of them Cr's, were then 0.77 eV off, or 0.43 without Cr on BN, which was 2.2 eV too low. Three more were stopped unfinished.", "properties": {"electron barrier": {"bar": "missed, with an error in a change of substrate of 0.63 eV, against a bar of 0.40 and 1.31 for predicting no change", "least_change_taken_as_resolved": "0.65 eV"}, "hole barrier": {"bar": "missed, with an error in a change of substrate of 0.80 eV, against a bar of 0.40 and 1.71 for predicting no change", "least_change_taken_as_resolved": "0.8 eV"}}, "failed": {"a barrier's change between two metals on one substrate": "an error of 0.44 eV, against a bar of 0.40 and 0.38 for predicting no change", "work of separation": "an error in a change of 1.04 J/m², against a bar of 0.45 and 0.54 for predicting no change"}}, "known_limit": "Against measurements of liquid metals on crystals with a gap, this method's works of separation did worse than predicting no change. They are those of ideal, clean faces, and can be many times the measured ones, above all on diamond, SiC and nitrides. Our DFT code often warns that a k-mesh, which is shifted off Γ, lacks the crystal's symmetry. For 107 bulk crystals with that warning, the HSE06 gaps were within 0.1 eV of VASP's. Its effect on the slabs is untested.", "warnings": ["Nothing tests how far the two crystals would react in time, or whether this interface could be grown. Other faces, endings or oxygen contents can give very different values."], "caution": "Some of these results are doubtful; see the notes after them.", "substrate": {"formula": "LaP", "space_group": "Fm-3m", "lattice_lengths_A": [6.05, 6.05, 6.05], "face": "(100)", "cells_in_the_ending": 1, "outer_planes_before_relaxing": "LaP, LaP at 3.0 Å", "on_the_relaxed_bare_face": "each element's outermost atom lies at a depth of 0.0 Å for P and 0.0 Å for La", "hse06_gap_eV": 0.07, "r2scan_rvv10_gap_without_spin_orbit_coupling_eV": 0.05, "spin_orbit_coupling_included": true, "bare_ionisation_energy_eV": 3.97, "bare_electron_affinity_eV": 3.9}, "film": {"formula": "Ru", "space_group": "P6_3/mmc", "lattice_lengths_A": [2.699, 2.699, 4.267], "face": "(10-10)", "cells_in_the_ending": 1, "outer_planes_before_relaxing": "Ru, Ru at 0.8 Å, Ru at 2.3 Å", "note": "The lattice lengths are the unstrained crystal's, and the bare levels the strained film's.", "bare_work_function_eV": 4.93}, "fit": "5 cells of Ru(10-10) on 3 of LaP(100), with [0001] along [011], in 54.9 Å² and 98 atoms; the film is strained by +0.2% and −4.9% in the plane and +1.7% along its normal", "values": {"electron_barrier_eV": -0.32, "hole_barrier_eV": 0.39, "work_of_separation_J_per_m2": 3.17, "shortest_distance_across_A": 2.28, "interface_dipole_eV": 1.35}, "standard_errors": {"electron_barrier_eV": 0.32, "hole_barrier_eV": 0.32, "interface_dipole_eV": 0.32}, "definitions": {"electron_barrier_eV": "The substrate's conduction edge less the Fermi level.", "hole_barrier_eV": "The Fermi level less the substrate's valence edge.", "work_of_separation_J_per_m2": "The energy to part the interface into two relaxed slabs, with the film still strained.", "shortest_distance_across_A": "The shortest distance between an atom of the substrate and one of the film.", "interface_dipole_eV": "How far joining raises the film's levels against the substrate's, from where a common vacuum level puts them.", "standard_errors": "Rough allowances for tied endings, a field in a slab, charge in r²SCAN's bands or a semimetal's gap on the k-mesh. They aren't statistical, and leave out the method's own error."}, "search": ["the learned potential PET-MAD, with D3's dispersion, relaxed 32 placings, and has a work of separation of 3.31 J/m² for this one", "LaP ends, before relaxing and in one cell of its face, in LaP, LaP at 3.0 Å", "Ru ends, before relaxing and in one cell of its face, in Ru, Ru at 0.8 Å, Ru at 2.3 Å"], "other_endings": [], "bonding": "shortest distance across 2.28 Å (Ru–P, the film's atom first); contacts within 1.17 times their covalent radii and 0.7 Å of both atoms' shortest: Ru–P 9.1 per nm² at 2.28–2.58 Å, Ru–La 16.4 per nm² at 3.07–3.55 Å", "structure": {"cell_A": [[4.278, 0.0, 0.0], [0.0, 12.833, 0.0], [0.0, 0.0, 48.0]], "symbols": "La P La P La P La P La P La P La P La P La P La P La P La P La P La P La P La P La P La P La P La P La P La P La P La P Ru Ru Ru Ru Ru Ru Ru Ru Ru Ru Ru Ru Ru Ru Ru Ru Ru Ru Ru Ru Ru Ru Ru Ru Ru Ru Ru Ru Ru Ru Ru Ru Ru Ru Ru Ru Ru Ru Ru Ru Ru Ru Ru Ru Ru Ru Ru Ru Ru Ru", "substrate_atoms": 48, "positions_from_the_learned_potential_A": [[2.14, 2.15, 7.36], [4.28, 0.01, 7.31], [0.0, 0.01, 10.3], [2.13, 2.14, 10.27], [2.14, 2.14, 13.28], [0.0, 0.0, 13.28], [0.0, 0.0, 16.31], [2.14, 2.14, 16.31], [2.14, 2.14, 19.33], [0.0, 0.0, 19.33], [0.0, 0.0, 22.36], [2.14, 2.14, 22.36], [2.14, 2.14, 25.36], [4.28, 12.83, 25.39], [0.01, 12.81, 28.38], [2.14, 2.29, 28.51], [2.14, 6.43, 7.36], [4.28, 4.29, 7.31], [0.0, 4.29, 10.3], [2.13, 6.42, 10.27], [2.14, 6.42, 13.28], [0.0, 4.28, 13.28], [0.0, 4.28, 16.31], [2.14, 6.42, 16.31], [2.14, 6.42, 19.33], [0.0, 4.28, 19.33], [0.0, 4.28, 22.36], [2.14, 6.42, 22.36], [2.14, 6.41, 25.28], [4.28, 4.25, 25.31], [0.01, 4.38, 28.27], [2.14, 6.4, 28.1], [2.14, 10.71, 7.36], [4.28, 8.56, 7.31], [0.0, 8.56, 10.3], [2.13, 10.7, 10.27], [2.14, 10.69, 13.28], [4.28, 8.56, 13.28], [4.28, 8.56, 16.31], [2.14, 10.69, 16.31], [2.14, 10.69, 19.33], [4.28, 8.56, 19.33], [4.28, 8.56, 22.36], [2.14, 10.69, 22.36], [2.14, 10.68, 25.36], [4.28, 8.57, 25.31], [0.01, 8.42, 28.27], [2.15, 10.52, 28.51], [0.01, 5.12, 40.69], [2.15, 3.84, 39.97], [0.01, 3.84, 38.44], [2.15, 2.55, 37.64], [0.01, 5.12, 36.07], [2.15, 3.84, 35.25], [0.01, 3.84, 33.67], [2.15, 2.55, 32.88], [0.01, 5.13, 31.37], [2.14, 3.8, 30.55], [0.01, 7.69, 40.69], [2.15, 6.4, 39.97], [0.01, 6.4, 38.44], [2.15, 5.12, 37.64], [0.01, 7.69, 36.07], [2.15, 6.4, 35.27], [0.01, 6.4, 33.69], [2.15, 5.13, 32.88], [0.01, 7.67, 31.37], [2.15, 6.4, 30.41], [0.01, 10.25, 40.69], [2.15, 8.97, 39.97], [0.01, 8.97, 38.44], [2.15, 7.69, 37.64], [0.01, 10.25, 36.07], [2.15, 8.97, 35.25], [0.01, 8.97, 33.67], [2.15, 7.68, 32.88], [0.01, 10.26, 31.36], [2.15, 9.01, 30.56], [0.01, 12.82, 40.69], [2.15, 11.54, 39.97], [0.01, 11.54, 38.44], [2.15, 10.25, 37.64], [0.01, 12.82, 36.07], [2.15, 11.53, 35.28], [0.01, 11.53, 33.72], [2.15, 10.26, 32.88], [0.01, 12.82, 31.45], [2.15, 11.56, 30.58], [0.01, 2.55, 40.69], [2.15, 1.27, 39.97], [0.01, 1.27, 38.44], [2.15, 12.82, 37.64], [0.01, 2.55, 36.07], [2.15, 1.28, 35.27], [0.01, 1.28, 33.72], [2.15, 12.82, 32.97], [0.01, 2.55, 31.36], [2.15, 1.25, 30.58]], "relaxed_positions_A": [[2.14, 2.15, 7.36], [4.28, 0.01, 7.31], [0.0, 0.01, 10.3], [2.13, 2.14, 10.27], [2.14, 2.14, 13.28], [0.0, 0.0, 13.28], [0.0, 0.0, 16.31], [2.14, 2.14, 16.31], [2.14, 2.14, 19.33], [0.0, 0.0, 19.33], [0.0, 0.0, 22.36], [2.14, 2.14, 22.36], [2.14, 2.14, 25.38], [4.28, 12.83, 25.42], [0.01, 12.82, 28.42], [2.15, 2.27, 28.54], [2.14, 6.43, 7.36], [4.28, 4.29, 7.31], [0.0, 4.29, 10.3], [2.13, 6.42, 10.27], [2.14, 6.42, 13.28], [0.0, 4.28, 13.28], [0.0, 4.28, 16.31], [2.14, 6.42, 16.31], [2.14, 6.42, 19.33], [0.0, 4.28, 19.33], [0.0, 4.28, 22.36], [2.14, 6.42, 22.36], [2.14, 6.41, 25.29], [4.28, 4.26, 25.34], [0.01, 4.35, 28.32], [2.15, 6.41, 28.18], [2.14, 10.71, 7.36], [4.28, 8.56, 7.31], [0.0, 8.56, 10.3], [2.13, 10.7, 10.27], [2.14, 10.69, 13.28], [4.28, 8.56, 13.28], [4.28, 8.56, 16.31], [2.14, 10.69, 16.31], [2.14, 10.69, 19.33], [4.28, 8.56, 19.33], [4.28, 8.56, 22.36], [2.14, 10.69, 22.36], [2.14, 10.68, 25.38], [4.28, 8.57, 25.34], [0.01, 8.46, 28.32], [2.15, 10.54, 28.54], [0.0, 5.12, 40.75], [2.14, 3.83, 40.03], [0.01, 3.84, 38.5], [2.15, 2.55, 37.7], [0.01, 5.12, 36.13], [2.15, 3.84, 35.29], [0.01, 3.85, 33.72], [2.15, 2.55, 32.9], [0.01, 5.14, 31.42], [2.15, 3.79, 30.61], [0.0, 7.68, 40.75], [2.14, 6.4, 40.03], [0.01, 6.4, 38.5], [2.15, 5.12, 37.7], [0.01, 7.69, 36.13], [2.15, 6.4, 35.32], [0.01, 6.4, 33.75], [2.15, 5.12, 32.91], [0.01, 7.67, 31.42], [2.15, 6.4, 30.46], [0.0, 10.25, 40.75], [2.14, 8.97, 40.03], [0.01, 8.97, 38.5], [2.15, 7.69, 37.7], [0.01, 10.25, 36.13], [2.15, 8.97, 35.29], [0.01, 8.96, 33.72], [2.15, 7.69, 32.91], [0.01, 10.25, 31.38], [2.15, 9.01, 30.61], [0.0, 12.82, 40.75], [2.14, 11.54, 40.03], [0.01, 11.54, 38.5], [2.15, 10.25, 37.7], [0.01, 12.82, 36.13], [2.15, 11.53, 35.32], [0.01, 11.53, 33.76], [2.15, 10.26, 32.9], [0.01, 12.82, 31.49], [2.15, 11.56, 30.62], [0.0, 2.55, 40.75], [2.14, 1.27, 40.03], [0.01, 1.27, 38.5], [2.15, 12.82, 37.7], [0.01, 2.55, 36.13], [2.15, 1.28, 35.32], [0.01, 1.28, 33.76], [2.15, 12.82, 32.99], [0.01, 2.55, 31.38], [2.15, 1.25, 30.62]], "largest_force_eV_per_A": 0.011}, "notes_on_the_results": {"warnings": ["r²SCAN all but closes LaP's gap, so its edges are less sure.", "The Fermi level has reached r²SCAN's own conduction band, whose carriers hold it back, so the barriers are less sure. The edges are read just behind the relaxed atoms.", "A negative barrier's size isn't reliable, since the edges were corrected after the charge had settled, and the k-mesh misses the band's extremum. It means that there is little or no barrier, and that the other is about the gap."]}, "run_times": ["structure search with the learned potential PET-MAD and D3 (98 atoms): 127 s on 16 vCPUs (Intel Xeon).", "r²SCAN+rVV10 potentials and edges of a bulk crystal in our DFT code (2 atoms): 5 s on 16 vCPUs (AMD EPYC).", "HSE06 band edges of a bulk crystal in our DFT code (2 atoms): 6 s on 16 vCPUs (AMD EPYC).", "r²SCAN+rVV10 relaxation of a slab in our DFT code, 3 runs (48 to 98 atoms): 30 to 254 s each on 16 vCPUs (AMD EPYC).", "r²SCAN+rVV10 single point of a slab in our DFT code (98 atoms): 241 s on 60 vCPUs (AMD EPYC).", "r²SCAN+rVV10 single point of a slab in our DFT code, 2 runs (48 to 50 atoms): 37 to 61 s each on 16 vCPUs (AMD EPYC)."]}